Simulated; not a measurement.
{"series": "Diffusion of F as an interstitial, or on a site beside an interstitial N atom, along grain boundaries of TaN (WC type)", "what_changes": "the boundary", "about": "These values are gathered from the members' own records, and the series may have further members that aren't given here. A pair of members is compared in the methods that have both. The methods disagree on it if two put it in opposite orders, each by more than any stated margin, and it's otherwise too close to tell if one is within that margin. Signs are counted likewise. A percentage is null where the mean size is within the margin. Agreement between methods doesn't show that they're right.", "quantities": [{"quantity": "migration barrier in the easiest direction, in eV", "methods_and_checks": ["r²SCAN forms and saddles in the DFT code, from a learned potential's search, with the other methods as single points on those structures, scaled to their own lattices. They're at 0 K, with one defect in a small periodic cell. Each migration barrier counts from the lowest state in its own cell, so a boundary that binds the mover can have a higher one than the crystal and still carry more. A migration barrier leaves out the cost of forming the defect. No antisites were sought. Too few measurements could be compared to pass or fail our migration barriers in conducting compounds. The mean error of r²SCAN was 1.56 eV for 3 loosely measured activation energies of guests in films of TiN (205% of their size, with all of ours too high). Such measurements disagree widely, and a film may have open gaps between its grains."], "members": [{"member": "(10-12) twin boundary", "r²SCAN": 1.8, "PBEsol": 1.7, "RPBE": 1.63}, {"member": "(10-11) twin boundary", "r²SCAN": 3.96, "PBEsol": 3.77, "RPBE": 3.46}, {"member": "Σ7 (21-30) twin boundary", "note": "For F as an interstitial, or on a site beside an interstitial N atom, at the boundary: in this narrow cell it can travel through its periodic image, by a closed row of displaced atoms or by leaving a part of itself behind, which is no lone defect's route. Such forms, and the hops whose proposed paths do so, were set aside. ", "r²SCAN": 1.94, "PBEsol": 1.62, "RPBE": 1.68}, {"member": "(11-21) twin boundary", "r²SCAN": 1.87, "PBEsol": 1.88, "RPBE": 1.79}, {"member": "(11-22) twin boundary", "r²SCAN": 0.36, "PBEsol": 0.32, "RPBE": 0.35}], "agreement": {"margin": 0.05, "all methods": {"on_each_member's_sign": {"agree": 5, "disagree": 0}, "on_each_pair's_order": {"agree": 8, "disagree": 2}}, "PBEsol against r²SCAN": {"on_each_member's_sign": {"agree": 5, "disagree": 0}, "on_each_pair's_order": {"agree": 8, "disagree": 2}, "mean_difference": -0.128, "mean_absolute_difference_as_percent_of_the_mean_size": 6.6, "mean_absolute_difference_in_changes_between_members_as_percent_of_their_mean_size": 11.0}, "RPBE against r²SCAN": {"on_each_member's_sign": {"agree": 5, "disagree": 0}, "on_each_pair's_order": {"agree": 8, "disagree": 1, "too_close_to_tell": 1}, "mean_difference": -0.204, "mean_absolute_difference_as_percent_of_the_mean_size": 10.3, "mean_absolute_difference_in_changes_between_members_as_percent_of_their_mean_size": 15.8}}}, {"quantity": "segregation energy of the lowest state, in eV (negative where it's bound)", "methods_and_checks": ["r²SCAN forms and saddles in the DFT code, from a learned potential's search, with the other methods as single points on those structures, scaled to their own lattices. They're at 0 K, with one defect in a small periodic cell. Each migration barrier counts from the lowest state in its own cell, so a boundary that binds the mover can have a higher one than the crystal and still carry more. A migration barrier leaves out the cost of forming the defect. No antisites were sought. Too few measurements could be compared to pass or fail our migration barriers in conducting compounds. The mean error of r²SCAN was 1.56 eV for 3 loosely measured activation energies of guests in films of TiN (205% of their size, with all of ours too high). Such measurements disagree widely, and a film may have open gaps between its grains. The perfect crystal's energy, from which a segregation energy counts, is corrected to a cell of 432 sites, by r²SCAN's change there, in every method. "], "members": [{"member": "(10-12) twin boundary", "r²SCAN": -3.39, "PBEsol": -3.42, "RPBE": -3.17}, {"member": "(10-11) twin boundary", "r²SCAN": -3.03, "PBEsol": -3.01, "RPBE": -2.78}, {"member": "Σ7 (21-30) twin boundary", "note": "For F as an interstitial, or on a site beside an interstitial N atom, at the boundary: in this narrow cell it can travel through its periodic image, by a closed row of displaced atoms or by leaving a part of itself behind, which is no lone defect's route. Such forms, and the hops whose proposed paths do so, were set aside. ", "r²SCAN": -4.12, "PBEsol": -4.07, "RPBE": -3.94}, {"member": "(11-21) twin boundary", "r²SCAN": -1.11, "PBEsol": -1.32, "RPBE": -1.35}, {"member": "(11-22) twin boundary", "r²SCAN": -4.64, "PBEsol": -4.68, "RPBE": -4.51}], "agreement": {"margin": 0.05, "all methods": {"on_each_member's_sign": {"agree": 5, "disagree": 0}, "on_each_pair's_order": {"agree": 10, "disagree": 0}}, "PBEsol against r²SCAN": {"on_each_member's_sign": {"agree": 5, "disagree": 0}, "on_each_pair's_order": {"agree": 10, "disagree": 0}, "mean_difference": -0.042, "mean_absolute_difference_as_percent_of_the_mean_size": 2.1, "mean_absolute_difference_in_changes_between_members_as_percent_of_their_mean_size": 7.1}, "RPBE against r²SCAN": {"on_each_member's_sign": {"agree": 5, "disagree": 0}, "on_each_pair's_order": {"agree": 10, "disagree": 0}, "mean_difference": 0.108, "mean_absolute_difference_as_percent_of_the_mean_size": 6.3, "mean_absolute_difference_in_changes_between_members_as_percent_of_their_mean_size": 13.1}}}, {"quantity": "migration barrier in the easiest direction less the perfect crystal's, in eV", "methods_and_checks": ["r²SCAN forms and saddles in the DFT code, from a learned potential's search, with the other methods as single points on those structures, scaled to their own lattices. They're at 0 K, with one defect in a small periodic cell. Each migration barrier counts from the lowest state in its own cell, so a boundary that binds the mover can have a higher one than the crystal and still carry more. A migration barrier leaves out the cost of forming the defect. No antisites were sought. Too few measurements could be compared to pass or fail our migration barriers in conducting compounds. The mean error of r²SCAN was 1.56 eV for 3 loosely measured activation energies of guests in films of TiN (205% of their size, with all of ours too high). Such measurements disagree widely, and a film may have open gaps between its grains."], "members": [{"member": "(10-12) twin boundary", "r²SCAN": -2.05, "PBEsol": -1.56, "RPBE": -1.73}, {"member": "(10-11) twin boundary", "r²SCAN": 0.11, "PBEsol": 0.5, "RPBE": 0.1}, {"member": "Σ7 (21-30) twin boundary", "note": "For F as an interstitial, or on a site beside an interstitial N atom, at the boundary: in this narrow cell it can travel through its periodic image, by a closed row of displaced atoms or by leaving a part of itself behind, which is no lone defect's route. Such forms, and the hops whose proposed paths do so, were set aside. ", "r²SCAN": -1.91, "PBEsol": -1.65, "RPBE": -1.69}, {"member": "(11-21) twin boundary", "r²SCAN": -1.99, "PBEsol": -1.38, "RPBE": -1.57}, {"member": "(11-22) twin boundary", "r²SCAN": -3.49, "PBEsol": -2.95, "RPBE": -3.02}], "agreement": {"margin": 0.05, "all methods": {"on_each_member's_sign": {"agree": 5, "disagree": 0}, "on_each_pair's_order": {"agree": 8, "disagree": 2}}, "PBEsol against r²SCAN": {"on_each_member's_sign": {"agree": 5, "disagree": 0}, "on_each_pair's_order": {"agree": 8, "disagree": 2}, "mean_difference": 0.458, "mean_absolute_difference_as_percent_of_the_mean_size": 24.0, "mean_absolute_difference_in_changes_between_members_as_percent_of_their_mean_size": 11.6}, "RPBE against r²SCAN": {"on_each_member's_sign": {"agree": 5, "disagree": 0}, "on_each_pair's_order": {"agree": 8, "disagree": 1, "too_close_to_tell": 1}, "mean_difference": 0.284, "mean_absolute_difference_as_percent_of_the_mean_size": 15.1, "mean_absolute_difference_in_changes_between_members_as_percent_of_their_mean_size": 15.8}}}, {"quantity": "activation energy of that mover's dilute flux in the easiest direction less the perfect crystal's, in eV (with the segregation energy counted)", "methods_and_checks": ["r²SCAN forms and saddles in the DFT code, from a learned potential's search, with the other methods as single points on those structures, scaled to their own lattices. They're at 0 K, with one defect in a small periodic cell. Each migration barrier counts from the lowest state in its own cell, so a boundary that binds the mover can have a higher one than the crystal and still carry more. A migration barrier leaves out the cost of forming the defect. No antisites were sought. Too few measurements could be compared to pass or fail our migration barriers in conducting compounds. The mean error of r²SCAN was 1.56 eV for 3 loosely measured activation energies of guests in films of TiN (205% of their size, with all of ours too high). Such measurements disagree widely, and a film may have open gaps between its grains. The perfect crystal's energy, from which a segregation energy counts, is corrected to a cell of 432 sites, by r²SCAN's change there, in every method. "], "members": [{"member": "(10-12) twin boundary", "r²SCAN": -5.44, "PBEsol": -4.99, "RPBE": -4.9}, {"member": "(10-11) twin boundary", "r²SCAN": -2.93, "PBEsol": -2.51, "RPBE": -2.68}, {"member": "Σ7 (21-30) twin boundary", "note": "For F as an interstitial, or on a site beside an interstitial N atom, at the boundary: in this narrow cell it can travel through its periodic image, by a closed row of displaced atoms or by leaving a part of itself behind, which is no lone defect's route. Such forms, and the hops whose proposed paths do so, were set aside. ", "r²SCAN": -6.04, "PBEsol": -5.72, "RPBE": -5.63}, {"member": "(11-21) twin boundary", "r²SCAN": -3.1, "PBEsol": -2.7, "RPBE": -2.92}, {"member": "(11-22) twin boundary", "r²SCAN": -8.13, "PBEsol": -7.62, "RPBE": -7.53}], "agreement": {"margin": 0.05, "all methods": {"on_each_member's_sign": {"agree": 5, "disagree": 0}, "on_each_pair's_order": {"agree": 10, "disagree": 0}}, "PBEsol against r²SCAN": {"on_each_member's_sign": {"agree": 5, "disagree": 0}, "on_each_pair's_order": {"agree": 10, "disagree": 0}, "mean_difference": 0.42, "mean_absolute_difference_as_percent_of_the_mean_size": 8.2, "mean_absolute_difference_in_changes_between_members_as_percent_of_their_mean_size": 3.2}, "RPBE against r²SCAN": {"on_each_member's_sign": {"agree": 5, "disagree": 0}, "on_each_pair's_order": {"agree": 10, "disagree": 0}, "mean_difference": 0.396, "mean_absolute_difference_as_percent_of_the_mean_size": 7.7, "mean_absolute_difference_in_changes_between_members_as_percent_of_their_mean_size": 8.5}}}]}